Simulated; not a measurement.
{"title": "Ir dissolved in Ta₅N₆", "series": ["Guests in Ta₅N₆, between the sites", "Guests in Ta₅N₆, on the N site", "Guests in Ta₅N₆, on the Ta site", "Ir in conducting nitrides, between the sites", "Ir in conducting nitrides, on a metal's site", "Ir in conducting nitrides, on a non-metal's site"], "method": "Plane-wave PAW DFT in our DFT code, in a neutral periodic cell of the ideal crystal, of fixed size, at 0 K, with no zero-point energy or spin–orbit coupling. The learned potential PET-MAD-S 1.6 proposed starting structures, and gives none of the values. r²SCAN relaxed them with quicker settings: a 2×2×1 k-mesh, a smearing of 0.2 eV, coarser grids, larger cores for a host's late metals, and plane waves that fade out around 390 eV. r²SCAN's energies are single points at those structures, on a 7×7×3 mesh (interpolated from a coarser one) with that cutoff at 570 eV and a search for lower electronic and magnetic states, and are extrapolated from a smearing of 0.1 eV to none. PBEsol, RPBE and optB86b-vdW gave single points on the coarse mesh, with spin only where r²SCAN has moments and with those structures stretched to each one's own lattice, and take r²SCAN's correction for the mesh. Tantalum has 13 valence electrons.", "definitions": "A solution energy is that of putting one guest atom in the crystal, and is positive where that costs energy. The guest comes from face-centred cubic Ir. A removed host atom joins its own pure element (body-centred cubic Ta; N₂ gas), so energies for different sites aren't for one equilibrium. A relaxation volume is by how much the defect would swell the crystal at a fixed shape (which the bulk modulus also assumes), from the cell's pressure. The strain energy is roughly what that swelling would take off the solution energy, and hasn't been taken off.", "known_errors": "These solution energies haven't been checked against measurements. In tests, a final mesh 1.6 times as dense moved 9 solution energies by 0.03 eV on average (0.9% of their size, and 0.06 eV at most). Cells of twice the size moved 15 solution energies by 0.05 eV on average (1.4% of their size, and 0.19 eV at most). VASP in our DFT code's place moved 9 solution energies by 0.01 eV on average (0.3% of their size, and 0.03 eV at most).", "host": {"name": "Ta₅N₆", "structure": "Nb₅N₆ type, with ordered metal vacancies", "space_group": "P6_3/mcm (193)", "r²SCAN lattice constants, Å": [5.186, 5.186, 10.42], "r²SCAN bulk modulus, GPa": 306, "supercell": "176 sites, at least 10.37 Å from their images", "formation energy, eV per atom": {"r²SCAN": -1.3, "PBEsol": -1.31, "RPBE": -0.93, "optB86b-vdW": -1.3}, "r²SCAN mean Bader charges, e": {"Ta": 2.05, "N": -1.71}}, "sites": {"on the Ta site": {"solution energy, eV": {"against pure Ta": {"r²SCAN": 4.37, "PBEsol": 4.64, "RPBE": 4.32, "optB86b-vdW": 4.54}}, "agreement": "r²SCAN, PBEsol, RPBE and optB86b-vdW put it from 4.32 to 4.64 eV, a spread of 7% of r²SCAN's value.", "in r²SCAN": {"guest's nearest atoms' distances, Å": {"N": [2.14, 2.14, 2.14, 2.14, 2.14, 2.14]}, "guest's Bader charge, e": 1.03, "guest's Bader volume, Å³": 13.0, "guest's moment, μB": 0.0, "relaxation volume, Å³": 0.1, "those distances in the perfect crystal, Å": {"N": [2.13, 2.13, 2.13, 2.13, 2.13, 2.13]}, "guest's distance from the site, Å": 0.0, "largest move of a host atom, Å": 0.13, "strain energy of the fixed cell, eV": 0.0, "atoms around the guest (x y z from it, Å)": "N -1.68 0.05 -1.32; N -0.89 1.43 1.32; N 0.89 1.43 -1.32; N -0.79 -1.49 1.32; N 0.80 -1.49 -1.32; N 1.68 0.05 1.32; Ta -2.48 1.43 0.00; Ta 0.00 -2.86 0.00; Ta 2.48 1.43 0.00; Ta -0.84 1.54 -2.64; Ta -1.76 -0.04 2.64; Ta -0.91 -1.50 -2.64; Ta 0.84 1.54 2.64; Ta 1.76 -0.04 -2.64; Ta 0.92 -1.50 2.64", "each Wyckoff site's energy over the lowest, with the quicker settings, eV": [["4d", 0.0], ["6g", 0.24]]}}, "on the N site": {"solution energy, eV": {"against pure N": {"r²SCAN": 4.54, "PBEsol": 4.67, "RPBE": 3.94, "optB86b-vdW": 4.54}}, "agreement": "r²SCAN, PBEsol, RPBE and optB86b-vdW put it from 3.94 to 4.67 eV, a spread of 16% of r²SCAN's value.", "in r²SCAN": {"guest's nearest atoms' distances, Å": {"N": [2.44, 2.44, 2.49, 2.5], "Ta": [2.48, 2.48, 2.56, 2.57, 3.14, 3.15]}, "guest's Bader charge, e": -0.81, "guest's Bader volume, Å³": 17.4, "guest's moment, μB": 0.0, "relaxation volume, Å³": 8.0, "those distances in the perfect crystal, Å": {"Ta": [2.13, 2.13, 2.18, 2.18, 2.19], "N": [2.68]}, "guest's distance from the site, Å": 1.16, "largest move of a host atom, Å": 0.12, "strain energy of the fixed cell, eV": 0.03, "atoms around the guest (x y z from it, Å)": "N -1.75 -1.57 0.66; N -1.75 1.58 0.66; Ta 1.89 -1.50 -0.57; Ta 1.89 1.50 -0.57; N 0.07 -1.57 -1.94; N 0.07 1.57 -1.94; Ta 0.00 -1.51 2.07; Ta 0.00 1.52 2.07; Ta -0.75 -2.99 -0.61; Ta -0.75 3.00 -0.62; N 0.90 -2.99 0.68; N -2.59 0.01 -1.88; N 0.90 3.00 0.68; Ta -2.50 0.00 2.03; N 2.62 0.00 -1.90; Ta 2.73 0.00 1.95; Ta 0.88 0.00 -3.25; N 0.95 0.00 3.27"}}, "added, as an interstitial": {"solution energy, eV": {"r²SCAN": 5.4, "PBEsol": 5.6, "RPBE": 5.33, "optB86b-vdW": 5.42}, "agreement": "r²SCAN, PBEsol, RPBE and optB86b-vdW put it from 5.33 to 5.60 eV, a spread of 5% of r²SCAN's value.", "in r²SCAN": {"form": "The guest lies off the sites, 1.55 Å from the nearest.", "guest's nearest atoms' distances, Å": {"N": [1.98, 2.02, 2.36, 2.5], "Ta": [2.57]}, "guest's Bader charge, e": -0.18, "guest's Bader volume, Å³": 15.5, "guest's moment, μB": 0.0, "relaxation volume, Å³": 16.6, "atoms around the guest (x y z from it, Å)": "N 1.46 1.25 0.48; N -1.84 -0.75 0.39; N 1.06 -2.06 0.45; N -0.73 1.01 -2.16; Ta 0.08 2.48 -0.69; Ta -0.77 1.14 2.18; Ta -2.31 1.07 -0.66; Ta 1.88 -0.48 1.89; Ta -0.71 -1.97 1.86; N 1.98 -0.55 -2.14; N -0.74 -2.08 -2.08; Ta 2.74 0.95 -0.95; N -1.58 2.57 0.67; Ta -2.53 -2.04 -0.96", "strain energy of the fixed cell, eV": 0.14}}}, "notes_on_the_results": {"doubts": ["In r²SCAN this ideal crystal would gain by forming vacancies at any chemical potentials, so a real one probably differs from it, and nothing is given for an equilibrium."]}, "run_times": ["r²SCAN relaxation of the perfect supercell, in our DFT code (176 atoms): 78 s on 16 vCPUs (AMD EPYC).", "r²SCAN single points at the full cutoff, on the fine mesh with a search for lower electronic states, and on the coarse mesh, in our DFT code, 9 runs (176 to 177 atoms): 42 to 62 s each on one H100.", "single points in PBEsol, RPBE, optB86b-vdW, in our DFT code, 4 runs (176 to 177 atoms): 16 to 53 s each on one H100.", "relaxations of a reference crystal or molecule in each functional, in our DFT code, 8 runs (1 to 22 atoms): 7 to 62 s each on 8 vCPUs (AMD EPYC).", "a search for single sites' forms with the learned potential PET-MAD-S 1.6, which only proposes structures, 2 runs (176 atoms): 136 to 462 s each on 4 vCPUs (AMD EPYC).", "r²SCAN relaxations of one site, in our DFT code, 2 runs (176 atoms): 349 to 668 s each on 8 vCPUs (AMD EPYC 9755, Intel Xeon 6975P-C).", "a search for forms and paths with the learned potential PET-MAD-S 1.6, which only proposes structures (177 atoms): 3,996 s on 8 vCPUs (Intel Xeon).", "a stretch of the search for the lowest path, which is many r²SCAN relaxations and elastic bands, in our DFT code (177 atoms): 878 s on one H100."]}